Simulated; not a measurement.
{"property": "how strain changes a point defect's energies", "host": "silicon", "formula": "Si", "defect": "Se on a site of Si paired with an interstitial Ni", "symbol": "Se_Si–Ni_i", "method": "Plane-wave PAW DFT, in a supercell of 256 sites with one k-point away from Γ, Gaussian smearing of 0.01 eV and no symmetry, at 0 K and without vibrations, dispersion or spin–orbit coupling. Each charge starts from its own lowest site, structure and spin, which a search of many sites, rebonded shapes and random moves had found in r²SCAN and HSE06, without strain and with an older build. Other low shapes or spins were tried again here, and any that came lower was taken. HSE06 relaxed the atoms to 0.005 eV/Å without strain, and to 0.01 at each strain of the series. DD-r²SCAN and r²SCAN each moved the atoms again, without strain. Each method has its own lattice and elastic constants, and its cutoff's middle is 390 eV in HSE06, 570 eV in DD-r²SCAN and 570 eV in r²SCAN. DD-r²SCAN is a dielectric-dependent global hybrid on r²SCAN, whose 8.5% of exact exchange is the inverse of r²SCAN's optical permittivity. G₀W₀ gives only the slope of the host's gap, on r²SCAN's orbitals and lattice and among 6×6×6 k-points, and warned that its gap or screening isn't converged. Each relaxed cell was searched for lower electronic states, with an open shell's net spin held. A strained one starts from the unstrained structure and magnetic order, so another form may come lower under strain. Dipoles come from the stress less the perfect supercell's, averaged over the defect's own symmetry. Charged formation energies have Kumagai and Oba's correction, with r²SCAN's static permittivity and its slope in the strain. Their dipoles take the band edge's own slope, in place of the program's estimated offset.", "known_error": "Against measurements, and as a share of their mean size, HSE06 missed the volumes of 12 dopants in Si, Ge, GaAs and diamond by 20% on average, the pressure shifts of 16 levels in Si, Ge, GaAs and InP by 19%, and the traceless dipoles of 6 defects in Si and diamond by 26%, with every clear sign right. Most of those levels' shifts are largely the band's own. No other host was checked, and so no oxide or nitride.", "definitions": "Strain and stress are positive in tension. The conventional cell's a lies along x and its b in the plane of x and y, and tensors are listed as xx, yy, zz, yz, xz and xy. The elastic dipole is minus the formation energy's slope in the strain, with the atoms' chemical potentials fixed. The relaxation volume is that energy's slope in the pressure, where 1 Å³ is 6.24 meV/GPa. It's the crystal's change of volume at a fixed number of sites. An atom's listed neighbours are only its nearest, and may leave out bonds that are over about a tenth longer. A charged defect's values depend on where its electrons go, and have the Fermi level tied to the valence band's top unless they name the conduction band. Where a strain splits either edge, dipoles and slopes take its mean, while the series takes the highest valence state and the lowest conduction one. Under biaxial strain the crystal is a film on the named plane with a free face, and under uniaxial stress a bar along the named direction with free sides, both by linear elasticity. Slopes are for the printed orientation under each equivalent plane or direction. The series takes at each sign the one that lowers the energy most, as if the defect could turn. Each charge is oriented and turned by itself, so the difference of two charges' printed slopes needn't be a level's.", "notes": ["At a biaxial strain of -2% in HSE06, the charge 0 may have changed its form, as an atom moved 0.46 Å."], "host_crystal": {"space_group": "Fd-3m", "a_b_c_Å": {"HSE06": [5.439, 5.439, 5.439], "DD-r²SCAN": [5.438, 5.438, 5.438], "r²SCAN": [5.444, 5.444, 5.444]}, "volume_per_atom_Å3": {"HSE06": 20.11, "DD-r²SCAN": 20.1, "r²SCAN": 20.17}, "bulk_modulus_GPa": {"HSE06": 98, "DD-r²SCAN": 99, "r²SCAN": 97}, "elastic_constants_in_HSE06_GPa": {"C11": 169, "C12": 63, "C44": 81}, "band_gap_eV": {"HSE06": 1.14, "DD-r²SCAN": 1.13, "r²SCAN": 0.77}, "gap_under_pressure_meV_per_GPa": {"HSE06": -17.8, "DD-r²SCAN": -17.0, "r²SCAN": -17.7, "G₀W₀": -15.4}, "dipole_to_add_per_unit_charge_for_the_conduction_band_in_HSE06_eV": [-1.7, -1.7, -1.7, 0.0, 0.0, 0.0]}, "states": [{"charge": 2, "net_spin_μB": 0, "structure_in_HSE06": {"point_group_within_0.04_Å": "m", "in_words": "One Ni lies between the sites, with 5 Si at 2.30 to 2.44 Å and 1 Se at 2.30 Å. One Se has 1 Ni at 2.30 Å, 2 Si at 2.44 to 2.48 Å and 2 Si at 2.67 Å, and lies 0.15 Å from a site of Si, which in the perfect crystal has 4 neighbours at a mean 2.35 Å.", "nearest_atoms_Å": ["Ni 0.25 1.10 -0.24", "Se -0.25 -1.10 0.24", "Si 1.24 0.54 1.75", "Si -1.75 0.54 -1.23", "Si 1.10 3.19 -1.10", "Si 1.20 -2.43 -1.20", "Si -0.22 1.80 -2.53", "Si 2.53 1.80 0.22", "Si -1.73 -2.42 1.73"]}, "Bader_charges_and_volumes_in_HSE06": "Ni -0.17 e and 13.7 Å³; Se -0.91 e and 26.7 Å³", "elastic_dipole_eV": {"HSE06": [6.0, 7.9, 6.0, 0.9, -0.7, -0.9], "DD-r²SCAN": [6.0, 7.9, 6.0, 1.1, -0.9, -1.1], "r²SCAN": [6.0, 7.9, 6.0, 1.1, -0.9, -1.1]}, "relaxation_volume_Å3": {"HSE06": 10.8, "DD-r²SCAN": 10.7, "r²SCAN": 11.0}, "relaxation_volume_with_the_Fermi_level_at_the_conduction_band_Å3": {"HSE06": 5.1, "DD-r²SCAN": 5.3, "r²SCAN": 5.4}, "slopes_of_the_formation_energy": {"meV_per_%_of_biaxial_strain": {"(0 0 1), (1 0 0)": {"HSE06": -94, "DD-r²SCAN": -95, "r²SCAN": -95}, "(0 1 0)": {"HSE06": -62, "DD-r²SCAN": -62, "r²SCAN": -63}}, "meV_per_%_of_strain_under_uniaxial_stress": {"[1 1 0], [0 1 -1]": {"HSE06": -34, "DD-r²SCAN": -33, "r²SCAN": -33}, "[1 -1 0], [0 1 1]": {"HSE06": -53, "DD-r²SCAN": -56, "r²SCAN": -57}, "[1 0 -1]": {"HSE06": -36, "DD-r²SCAN": -39, "r²SCAN": -39}, "[1 0 1]": {"HSE06": -21, "DD-r²SCAN": -19, "r²SCAN": -20}}}}, {"charge": 1, "net_spin_μB": 1, "structure_in_HSE06": {"point_group_within_0.04_Å": "m", "in_words": "One Ni lies between the sites, with 5 Si at 2.31 to 2.41 Å and 1 Se at 2.43 Å. One Se has 1 Ni at 2.43 Å, 2 Si at 2.46 to 2.50 Å and 2 Si at 2.66 Å, and lies on a site of Si, which in the perfect crystal has 4 neighbours at a mean 2.35 Å. The largest moments, in μB, are 0.12 on Si.", "nearest_atoms_Å": ["Ni 0.24 1.17 -0.24", "Se -0.24 -1.17 0.24", "Si 1.24 0.48 1.72", "Si -1.72 0.48 -1.24", "Si 1.13 3.13 -1.13", "Si -0.20 1.74 -2.54", "Si 2.54 1.74 0.20", "Si 1.21 -2.51 -1.21", "Si -1.73 -2.54 1.73"]}, "Bader_charges_and_volumes_in_HSE06": "Ni -0.22 e and 13.9 Å³; Se -0.83 e and 26.7 Å³", "elastic_dipole_eV": {"HSE06": [4.9, 8.7, 4.9, 0.3, -1.3, -0.3], "DD-r²SCAN": [4.9, 8.9, 4.9, 0.4, -1.5, -0.4], "r²SCAN": [4.9, 8.9, 4.9, 0.5, -1.5, -0.5]}, "relaxation_volume_Å3": {"HSE06": 10.1, "DD-r²SCAN": 10.1, "r²SCAN": 10.3}, "relaxation_volume_with_the_Fermi_level_at_the_conduction_band_Å3": {"HSE06": 7.2, "DD-r²SCAN": 7.4, "r²SCAN": 7.4}, "slopes_of_the_formation_energy": {"meV_per_%_of_biaxial_strain": {"(0 0 1), (1 0 0)": {"HSE06": -100, "DD-r²SCAN": -102, "r²SCAN": -102}, "(0 1 0)": {"HSE06": -33, "DD-r²SCAN": -33, "r²SCAN": -32}}, "meV_per_%_of_strain_under_uniaxial_stress": {"[1 1 0], [0 1 -1]": {"HSE06": -44, "DD-r²SCAN": -43, "r²SCAN": -42}, "[1 -1 0], [0 1 1]": {"HSE06": -49, "DD-r²SCAN": -53, "r²SCAN": -53}, "[1 0 -1]": {"HSE06": -29, "DD-r²SCAN": -32, "r²SCAN": -31}, "[1 0 1]": {"HSE06": -1, "DD-r²SCAN": 1, "r²SCAN": 1}}}}, {"charge": 0, "net_spin_μB": 0, "structure_in_HSE06": {"point_group_within_0.04_Å": "m", "in_words": "One Se has 4 Si at 2.49 to 2.64 Å, and lies on a site of Si, which in the perfect crystal has 4 neighbours at a mean 2.35 Å. One Ni lies between the sites, with 6 Si at 2.26 to 2.43 Å.", "nearest_atoms_Å": ["Se -0.18 0.19 1.58", "Ni 0.18 -0.19 -1.58", "Si 1.31 -1.31 0.02", "Si 1.19 1.62 -2.60", "Si -1.62 -1.19 -2.60", "Si -0.19 0.19 -3.94", "Si 2.56 0.20 -1.26", "Si -0.20 -2.56 -1.26", "Si -1.64 -1.24 3.01", "Si 1.24 1.64 3.01", "Si -1.62 1.62 -0.01"]}, "Bader_charges_and_volumes_in_HSE06": "Se -0.84 e and 27.6 Å³; Ni -0.29 e and 13.9 Å³", "elastic_dipole_eV": {"HSE06": [2.6, 2.6, 7.5, 0.7, -0.7, -0.4], "DD-r²SCAN": [2.6, 2.6, 7.9, 0.8, -0.8, -0.5], "r²SCAN": [2.2, 2.2, 8.0, 0.4, -0.4, -0.3]}, "relaxation_volume_Å3": {"HSE06": 7.0, "DD-r²SCAN": 7.0, "r²SCAN": 6.9}, "slopes_of_the_formation_energy": {"meV_per_%_of_biaxial_strain": {"(0 0 1)": {"HSE06": 3, "DD-r²SCAN": 6, "r²SCAN": 14}, "(0 1 0), (1 0 0)": {"HSE06": -82, "DD-r²SCAN": -86, "r²SCAN": -86}}, "meV_per_%_of_strain_under_uniaxial_stress": {"[1 1 0]": {"HSE06": 5, "DD-r²SCAN": 9, "r²SCAN": 10}, "[1 -1 0]": {"HSE06": -3, "DD-r²SCAN": -3, "r²SCAN": 4}, "[1 0 -1], [0 1 1]": {"HSE06": -45, "DD-r²SCAN": -48, "r²SCAN": -45}, "[1 0 1], [0 1 -1]": {"HSE06": -31, "DD-r²SCAN": -32, "r²SCAN": -36}}}}], "levels": [{"transition": "(+2/+1)", "above_the_valence_band_eV": {"HSE06": 0.46, "DD-r²SCAN": 0.36, "r²SCAN": 0.12}, "growth_of_its_distance_from_the_valence_band_meV_per_GPa": {"HSE06": -5, "DD-r²SCAN": -4, "r²SCAN": -5}, "growth_of_its_distance_from_the_conduction_band_meV_per_GPa": {"HSE06": -13, "DD-r²SCAN": -13, "r²SCAN": -13}}, {"transition": "(+1/0)", "above_the_valence_band_eV": {"HSE06": 0.76, "DD-r²SCAN": 0.68, "r²SCAN": 0.42}, "growth_of_its_distance_from_the_valence_band_meV_per_GPa": {"HSE06": -19, "DD-r²SCAN": -19, "r²SCAN": -21}, "growth_of_its_distance_from_the_conduction_band_meV_per_GPa": {"HSE06": 2, "DD-r²SCAN": 2, "r²SCAN": 3}}], "agreement_of_the_methods": "Each of the defect's volumes and slopes has 3 methods. Of the 24 that aren't close to zero, they agree on every sign, and their range is a median 5% of the largest size. They agree on the order of the charges' volumes.", "series_in_HSE06": {"hydrostatic_pressure": {"volume_change_%": [-1.5, 0.0, 1.5], "pressure_GPa": [1.52, 0.0, -1.42], "band_gap_eV": [1.109, 1.136, 1.162], "charge_+2": {"change_in_formation_energy_meV": [102, 0, -99], "the_same_at_the_conduction_band_meV": [48, 0, -47], "mean_distance_from_Ni_to_its_5_nearest_Si_Å": [2.366, 2.377, 2.389], "mean_distance_from_Se_to_its_1_nearest_Ni_Å": [2.304, 2.301, 2.299]}, "charge_+1": {"change_in_formation_energy_meV": [94, 0, -92], "the_same_at_the_conduction_band_meV": [67, 0, -66], "mean_distance_from_Ni_to_its_5_nearest_Si_Å": [2.345, 2.351, 2.358], "mean_distance_from_Se_to_its_1_nearest_Ni_Å": [2.435, 2.434, 2.434]}, "charge_0": {"change_in_formation_energy_meV": [63, 0, -65], "mean_distance_from_Se_to_its_4_nearest_Si_Å": [2.531, 2.548, 2.565], "mean_distance_from_Ni_to_its_6_nearest_Si_Å": [2.364, 2.36, 2.359]}, "(+2/+1)_above_the_valence_band_eV": [0.452, 0.461, 0.467], "(+1/0)_above_the_valence_band_eV": [0.734, 0.765, 0.792]}, "biaxial_strain_on_(0 0 1)_unless_another_is_named": {"strain_%": [-2.0, -1.0, 0.0, 1.0, 2.0], "stress_GPa": [-3.92, -1.9, 0.0, 1.8, 3.49], "volume_change_per_unit_strain": 1.26, "band_gap_eV": [0.89, 1.015, 1.136, 0.965, 0.799], "rise_of_the_valence_top_beyond_its_mean_slope_meV": [97, 46, 0, 86, 169], "what_spin–orbit_coupling_would_add_to_that_rise_meV": [0, 0, 0, -14, -16], "charge_+2": {"plane": ["(0 1 0)", "(0 1 0)", null, "(0 0 1)", "(0 0 1)"], "change_in_formation_energy_meV": [307, 151, 0, 73, 135], "the_same_at_the_conduction_band_meV": [-185, -91, 0, -269, -539], "mean_distance_from_Ni_to_its_5_nearest_Si_Å": [2.362, 2.37, 2.377, 2.388, 2.401], "mean_distance_from_Se_to_its_1_nearest_Ni_Å": [2.316, 2.308, 2.301, 2.302, 2.302]}, "charge_+1": {"plane": ["(0 1 0)", "(0 1 0)", null, "(0 0 1)", "(0 0 1)"], "change_in_formation_energy_meV": [135, 72, 0, -22, -58], "the_same_at_the_conduction_band_meV": [-111, -50, 0, -193, -395], "mean_distance_from_Ni_to_its_5_nearest_Si_Å": [2.335, 2.343, 2.351, 2.356, 2.365], "mean_distance_from_Se_to_its_1_nearest_Ni_Å": [2.498, 2.465, 2.434, 2.452, 2.463]}, "charge_0": {"plane": ["(0 0 1)", "(0 0 1)", null, "(0 1 0)", "(0 1 0)"], "change_in_formation_energy_meV": [-90, -26, 0, -96, -216], "mean_distance_from_Se_to_its_4_nearest_Si_Å": [2.514, 2.527, 2.548, 2.559, 2.568], "mean_distance_from_Ni_to_its_6_nearest_Si_Å": [2.466, 2.404, 2.36, 2.368, 2.377]}, "(+2/+1)_above_the_valence_band_eV": [0.289, 0.381, 0.461, 0.366, 0.268], "(+1/0)_above_the_valence_band_eV": [0.54, 0.668, 0.765, 0.691, 0.607]}, "uniaxial_stress_along_[1 1 0]_unless_another_is_named": {"strain_%": [-1.0, 0.0, 1.0], "stress_GPa": [-1.76, 0.0, 1.7], "volume_change_per_unit_strain": 0.59, "band_gap_eV": [1.027, 1.136, 1.048], "rise_of_the_valence_top_beyond_its_mean_slope_meV": [74, 0, 40], "what_spin–orbit_coupling_would_add_to_that_rise_meV": [-13, 0, -5], "charge_+2": {"direction": ["[1 0 1]", null, "[1 -1 0]"], "change_in_formation_energy_meV": [169, 0, 20], "the_same_at_the_conduction_band_meV": [-49, 0, -156], "mean_distance_from_Ni_to_its_5_nearest_Si_Å": [2.368, 2.377, 2.382], "mean_distance_from_Se_to_its_1_nearest_Ni_Å": [2.309, 2.301, 2.297]}, "charge_+1": {"direction": ["[1 0 1]", null, "[1 -1 0]"], "change_in_formation_energy_meV": [74, 0, -24], "the_same_at_the_conduction_band_meV": [-35, 0, -112], "mean_distance_from_Ni_to_its_5_nearest_Si_Å": [2.341, 2.351, 2.356], "mean_distance_from_Se_to_its_1_nearest_Ni_Å": [2.454, 2.434, 2.425]}, "charge_0": {"direction": ["[1 1 0]", null, "[1 0 -1]"], "change_in_formation_energy_meV": [-10, 0, -64], "mean_distance_from_Se_to_its_4_nearest_Si_Å": [2.542, 2.548, 2.557], "mean_distance_from_Ni_to_its_6_nearest_Si_Å": [2.358, 2.36, 2.35]}, "(+2/+1)_above_the_valence_band_eV": [0.366, 0.461, 0.417], "(+1/0)_above_the_valence_band_eV": [0.68, 0.765, 0.724]}}, "run_times": ["HSE06 relaxation and search for lower states of the perfect supercell, in the DFT code (256 atoms): 30 s on one H200.", "HSE06 relaxation and search for lower states, in the DFT code, 3 runs (257 atoms): 50 to 57 s each on one H100.", "HSE06 relaxations and searches for lower states under strain of the perfect supercell, in the DFT code, 3 runs (256 atoms): 59 to 105 s each on one H100.", "HSE06 relaxations and searches for lower states under strain of the perfect supercell, in the DFT code, 4 runs (256 atoms): 56 to 65 s each on one H200.", "HSE06 relaxations and searches for lower states under strain, in the DFT code, 3 runs (257 atoms): 343 to 363 s each on one H100.", "r²SCAN relaxation and search for lower states of the perfect supercell, in the DFT code (256 atoms): 229 s on 16 vCPUs (AMD EPYC).", "r²SCAN relaxation, in the DFT code, 2 runs (257 atoms): 339 to 371 s each on 8 vCPUs (AMD EPYC 9755).", "DD-r²SCAN relaxation and search for lower states of the perfect supercell, in the DFT code (256 atoms): 62 s on one H200.", "DD-r²SCAN relaxation and search for lower states, in the DFT code, 3 runs (257 atoms): 82 to 155 s each on one H100.", "r²SCAN relaxation and search for lower states, in the DFT code, 3 runs (257 atoms): 566 to 1,952 s each on 16 vCPUs (AMD EPYC 9755)."]}